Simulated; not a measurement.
{"formula": "CuCoSiS4", "space_group": "Imma", "property": "magnetic ground state among collinear orders", "method": {"name": "r²SCAN", "program": "dft", "known_error": "On insulators without a U in our tests, it told rightly whether a magnet has a net moment or is an antiferromagnet in 124 of 135, missed measured ordered moments by 0.4 μB on average, and gave an order to 9 of 22 that really have none. Its competing phases and elements may have used one too. Put on one zero, their energies agreed within 0.13 meV per atom in nine of ten, but about one magnetic run in fifty ended in another state."}, "notes": ["r²SCAN puts Cu's and Ag's filled d levels too high, so such a compound's gap is typically 0.6 to 1.1 eV too narrow, and can close."], "structure": {"cell": {"a": 6.801, "b": 6.753, "c": 9.481}, "sites": [["Cu", "4e", 0, 0.25, 0.6308], ["Co", "4c", 0.25, 0.25, 0.25], ["Si", "4a", 0, 0, 0], ["S", "8h", 0, 0.0261, 0.2392], ["S", "8i", 0.2664, 0.25, 0.489]], "relaxed_in": "r²SCAN", "starting_structure": "a guess, made by putting other elements into a known structure and scaling its cell"}, "values": {"magnetic_order": "none", "kind_of_order_is_decided_in_this_method": true, "net_moment_μB_per_formula_unit": 0.0}, "ground_state": {"method": "r²SCAN", "program": "dft", "energy_above_hull_meV_per_atom": 0}, "notes_on_the_results": {"notes": ["No lower state came from starting with parallel or opposed spins."]}}